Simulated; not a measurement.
{"reaction": "RhF6 + SiCl2 → Rh(SiCl2F)F5", "what": "Insertion in the gas: SiCl2 inserts into the Rh–F bond.", "about": "One reaction of two uncharged molecules in the gas. The first is a precursor for atomic layer or chemical vapour deposition, a fragment of one or the product of its earlier exchanges, and the other a co-reactant, etchant, by-product or radical that it may meet. Such reactions run where doses overlap, and are only analogues of those on a surface. The reaction was listed by rule, so the same pair may react faster in another way, and its molecules may never have been made. Each is taken as a monomer, though some, such as BH3 and many of Al's, dimerise. Formulas show which atoms are joined, and no multiple bonds.", "method": {"program": "PySCF 2.15.1, in Gaussian basis sets with density fitting. Elements beyond Kr have scalar-relativistic core potentials, and lighter ones no relativity.", "search": "The learned potential OrbMol-v2 searched each molecule's shapes, conformers and spins. It sought the path from random guesses with the bonds half made, and by drawing the free molecules together, and followed each saddle down on both sides. Isomers of one complex are taken to interconvert freely.", "structures": "The lowest few forms of each molecule and the lowest path's saddles were relaxed in ωB97X-D3(BJ), in def2-TZVP with def2-SVP on C and H. So were that path's intermediates, and the reactants' complex and the deepest one where the potential binds them by over 34 kJ/mol, in one whole spin. That functional also gave the harmonic vibrations (by finite differences), the dipoles, the Mayer bond orders and the Hirshfeld charges, whose free atoms are spherical, spin-restricted Hartree–Fock ones."}, "no_result": "No minimum was found in which Rh(SiCl2F)F5 stays as it's written. In ωB97X-D3(BJ) the lowest of its 6 starts relaxed to a form in which a new F–Si bond has formed. So no path was sought.", "run_times": ["search over shapes, conformers and spins, with the learned potential OrbMol-v2, 3 runs (3 to 10 atoms): 10 to 63 s each on 4 vCPUs (AMD EPYC, Intel Xeon).", "ωB97X-D3(BJ) relaxations and vibrations, and single points in four functionals, in PySCF, 2 runs (7 to 10 atoms): 8,030 to 10,828 s each on 16 vCPUs (AMD EPYC).", "ωB97X-D3(BJ) relaxations and vibrations, and single points in four functionals, in PySCF (3 atoms): 74 s on 4 vCPUs (AMD EPYC)."]}